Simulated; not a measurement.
{"material": "Cm ScAl₃N₄(010) [wurtzite (11-20)] on P-4m2 Ga₂AsP(100) [zincblende (110)]", "family": "junctions of semiconductors and insulators", "design": {"substrate": "Ga2AsP", "film": "ScAl3N4", "fit": 1}, "method": "One abrupt interface between two stoichiometric slabs in vacuum, at 0 K, with the film strained to the substrate. Indices are on the axes of each space group's standard setting. Each crystal was relaxed beforehand in r²SCAN+rVV10 in VASP. The learned potential PET-MAD ranked its faces and endings, and with D3 chose the arrangement, and but for magnetic metals and some other magnets set the film's thinning and inner displacements and each slab's far face, which DFT holds as they are. r²SCAN+rVV10 in our DFT code (PAW, 480 eV, dipole correction) relaxed up to 6 Å on each side of the interface, and the same atoms of each slab alone, for up to three pairs of endings. The values are those of the pair with the highest work of separation less the cost of its two cuts, which is the potential's less what the bare slabs gain in DFT. Band edges are those of the unstrained bulk crystals in HSE06, plus any spin–orbit shift from r²SCAN in VASP, lined up by the atoms' potentials in each slab's middle, and followed to the interface along any field there.", "check_against_measurements": {"summary": "The valence offsets were compared with published measurements on 103 pairs, whatever face was measured, and the conduction offsets on 40, many of them derived from measured gaps. They were 0.91 and 0.93 eV off (root mean square). Half of the valence offsets were within 0.38 eV, but 19 missed by over 1 eV, and the worst by 3.9 eV. Sorted afterwards, those with a face that is said to be made neutral by a partly filled plane, or with a warning of a field, did no better than predicting no change, and those with a gap of over 6 eV were about 1.2 eV off. The work and the dipole are unchecked. About a fifth of the library was added after this comparison: most of its magnets, ordered alloys and semimetals, every crystal of over 24 atoms, and those with Pr, Nd or a noble gas.", "properties": {"valence offset": {"bar": "missed, with a mean error in a change of 0.92 eV, against a bar of 0.35 and 1.76 for predicting no change", "least_change_taken_as_resolved": "0.95 eV"}, "conduction offset": {"bar": "missed, with a mean error in a change of 0.70 eV, against a bar of 0.35 and 1.42 for predicting no change", "least_change_taken_as_resolved": "0.95 eV"}}}, "known_limit": "Our DFT code often warns that a k-mesh, which is shifted off Γ, lacks the crystal's symmetry. For 107 bulk crystals with that warning, the HSE06 gaps were within 0.1 eV of VASP's. Its effect on the slabs is untested.", "warnings": ["Under this face, Ga₂AsP's ordered cell has planes with unlike shares of As and P, where a random alloy's are alike. So its bare levels and the values belong to this ordering and ending, and needn't be the alloy's.", "Ga₂AsP is a small ordered cell, which stands for a crystal whose mixed atoms are usually disordered. Its gap and band edges may differ from a random one's by a few tenths of an eV.", "ScAl₃N₄ is a small ordered cell, which stands for a crystal whose mixed atoms are usually disordered. Its gap and band edges may differ from a random one's by a few tenths of an eV.", "Nothing tests how far the two crystals would react in time, or whether this interface could be grown. Other faces, endings or oxygen contents can give very different values."], "caution": "Some of these results are doubtful; see the notes after them.", "substrate": {"formula": "Ga2AsP", "space_group": "P-4m2", "lattice_lengths_A": [3.912, 3.912, 5.561], "face": "(100)", "cells_in_the_ending": 1, "outer_planes_before_relaxing": "GaP, GaAs at 2.0 Å", "on_the_relaxed_bare_face": "each element's outermost atom lies at a depth of 0.0 Å for P, 0.5 Å for Ga and 2.1 Å for As", "hse06_gap_eV": 1.76, "r2scan_rvv10_gap_without_spin_orbit_coupling_eV": 1.45, "spin_orbit_coupling_included": true, "bare_ionisation_energy_eV": 5.4, "bare_electron_affinity_eV": 3.64}, "film": {"formula": "ScAl3N4", "space_group": "Cm", "lattice_lengths_A": [11.554, 3.202, 5.592], "face": "(010)", "cells_in_the_ending": 1, "outer_planes_before_relaxing": "ScAl₃N₄, ScAl₃N₄ at 1.6 Å", "on_the_relaxed_bare_face": "each element's outermost atom lies at a depth of 0.0 Å for Sc, 0.0 Å for N and 0.4 Å for Al", "note": "The lattice lengths are the unstrained crystal's, and the bare levels the strained film's.", "hse06_gap_eV": 5.04, "r2scan_rvv10_gap_without_spin_orbit_coupling_eV": 4.23, "spin_orbit_coupling_included": false, "bare_ionisation_energy_eV": 6.03, "bare_electron_affinity_eV": 0.99}, "fit": "2 cells of ScAl₃N₄(010) on 5 of Ga₂AsP(100), with [001] along [001], in 108.8 Å² and 312 atoms; the film is strained by −0.5% and −3.3% in the plane and +1.7% along its normal", "values": {"valence_offset_eV": -1.77, "conduction_offset_eV": 1.51, "work_of_separation_J_per_m2": 1.28, "shortest_distance_across_A": 1.76, "interface_dipole_eV": -1.14, "alignment": "straddling (type I), with the lower conduction edge in Ga₂AsP and the higher valence edge in Ga₂AsP"}, "standard_errors": {}, "definitions": {"valence_offset_eV": "The film's valence edge less the substrate's.", "conduction_offset_eV": "The film's conduction edge less the substrate's.", "work_of_separation_J_per_m2": "The energy to part the interface into two relaxed slabs, with the film still strained.", "shortest_distance_across_A": "The shortest distance between an atom of the substrate and one of the film.", "interface_dipole_eV": "How far joining raises the film's levels against the substrate's, from where a common vacuum level puts them."}, "search": ["the learned potential PET-MAD, with D3's dispersion, relaxed 32 placings of 2 pairs of endings, and has a work of separation of 1.27 J/m² for this one", "Ga₂AsP ends, before relaxing and in one cell of its face, in GaP, GaAs at 2.0 Å", "ScAl₃N₄ ends, before relaxing and in one cell of its face, in ScAl₃N₄, ScAl₃N₄ at 1.6 Å", "Ga₂AsP's indices are on its ordered cell's axes, and its (100) is the (110) face of its parent zincblende", "ScAl₃N₄'s indices are on its ordered cell's axes, and its (010) is the (11-20) face of its parent wurtzite"], "other_endings": ["in the same DFT with Ga₂AsP ending in GaAs, GaP at 2.0 Å, which ranks 0.24 J/m² behind: valence offset −1.95 eV, conduction offset +1.33 eV, dipole −1.31 eV and work of separation 1.04 J/m², with a bare ionisation energy of 5.38 eV for Ga₂AsP and N–Ga nearest across (its joined cell's furthest atom, of Sc, moved 0.67 Å)"], "bonding": "shortest distance across 1.76 Å (N–P, the film's atom first); contacts within 1.17 times their covalent radii and 0.7 Å of both atoms' shortest: N–P 0.9 per nm² at 1.76 Å, N–Ga 3.7 per nm² at 1.94–2.01 Å, Al–P 3.7 per nm² at 2.39–2.57 Å, Sc–Ga 0.9 per nm² at 2.85 Å, Sc–P 1.8 per nm² at 2.93–3.02 Å, Sc–As 0.9 per nm² at 3.17 Å", "structure": {"cell_A": [[0.0, 5.561, 0.0], [-19.561, 0.0, 0.0], [0.0, 0.0, 56.0]], "symbols": "Ga As Ga P Ga As Ga P Ga As Ga P Ga As Ga P Ga As Ga P Ga As Ga P Ga As Ga P Ga As Ga P Ga As Ga P Ga As Ga P Ga As Ga P Ga As Ga P Ga As Ga P Ga As Ga P Ga As Ga P Ga As Ga P Ga As Ga P Ga As Ga P Ga As Ga P Ga As Ga P Ga As Ga P Ga As Ga P Ga As Ga P Ga As Ga P Ga As Ga P Ga As Ga P Ga As Ga P Ga As Ga P Ga As Ga P Ga As Ga P Sc Al Al Al N N N N Sc Al Al Al N N N N Sc Al Al Al N N N N Sc Al Al Al N N N N Sc Al Al Al N N N N Sc Al Al Al N N N N Sc Al Al Al N N N N Sc Al Al Al N N N N Sc Al Al Al N N N N Sc Al Al Al N N N N Sc Al Al Al N N N N Sc Al Al Al N N N N Sc Al Al Al N N N N Sc Al Al Al N N N N Sc Al Al Al N N N N Sc Al Al Al N N N N Sc Al Al Al N N N N Sc Al Al Al N N N N Sc Al Al Al N N N N Sc Al Al Al N N N N Sc Al Al Al N N N N Sc Al Al Al N N N N Sc Al Al Al N N N N Sc Al Al Al N N N N", "substrate_atoms": 120, "positions_from_the_learned_potential_A": [[-13.69, 4.55, 7.91], [-15.65, 0.17, 7.18], [-15.64, 1.43, 9.3], [-13.69, 2.78, 9.45], [-13.69, 4.15, 11.4], [-15.65, 0.04, 11.34], [-15.65, 1.44, 13.32], [-13.69, 2.78, 13.32], [-13.69, 4.12, 15.28], [-15.65, 0.0, 15.28], [-15.65, 1.44, 17.24], [-13.69, 2.78, 17.24], [-13.69, 4.12, 19.19], [-15.65, 0.0, 19.19], [-15.65, 1.44, 21.15], [-13.69, 2.78, 21.15], [-13.69, 4.12, 23.1], [-15.65, 0.0, 23.1], [-15.74, 1.34, 25.17], [-13.78, 2.71, 24.96], [-13.89, 4.14, 26.78], [-15.71, 0.06, 27.24], [-12.96, 0.89, 29.18], [-13.85, 2.97, 28.77], [-9.78, 4.55, 7.91], [-11.74, 0.17, 7.18], [-11.73, 1.43, 9.3], [-9.78, 2.78, 9.45], [-9.78, 4.15, 11.4], [-11.73, 0.04, 11.34], [-11.74, 1.44, 13.32], [-9.78, 2.78, 13.32], [-9.78, 4.12, 15.28], [-11.74, 0.0, 15.28], [-11.74, 1.44, 17.24], [-9.78, 2.78, 17.24], [-9.78, 4.12, 19.19], [-11.74, 0.0, 19.19], [-11.74, 1.44, 21.15], [-9.78, 2.78, 21.15], [-9.78, 4.12, 23.1], [-11.74, 0.0, 23.1], [-11.79, 1.48, 25.09], [-9.8, 2.84, 25.09], [-9.84, 4.38, 26.93], [-11.93, 0.03, 27.05], [-11.45, 2.77, 29.46], [-9.29, 3.26, 28.89], [-5.87, 4.55, 7.91], [-7.82, 0.17, 7.18], [-7.82, 1.43, 9.3], [-5.86, 2.78, 9.45], [-5.86, 4.15, 11.4], [-7.82, 0.04, 11.34], [-7.82, 1.44, 13.32], [-5.87, 2.78, 13.32], [-5.87, 4.12, 15.28], [-7.82, 0.0, 15.28], [-7.82, 1.44, 17.24], [-5.87, 2.78, 17.24], [-5.87, 4.12, 19.19], [-7.82, 0.0, 19.19], [-7.82, 1.44, 21.15], [-5.87, 2.78, 21.15], [-5.87, 4.12, 23.1], [-7.82, 0.0, 23.1], [-7.81, 1.53, 24.96], [-5.81, 2.76, 25.0], [-5.71, 4.11, 26.9], [-7.71, 0.02, 26.86], [-7.67, 1.85, 28.33], [-5.55, 2.77, 28.84], [-1.96, 4.55, 7.91], [-3.91, 0.17, 7.18], [-3.91, 1.43, 9.3], [-1.95, 2.78, 9.45], [-1.95, 4.15, 11.4], [-3.91, 0.04, 11.34], [-3.91, 1.44, 13.32], [-1.96, 2.78, 13.32], [-1.96, 4.12, 15.28], [-3.91, 0.0, 15.28], [-3.91, 1.44, 17.24], [-1.96, 2.78, 17.24], [-1.96, 4.12, 19.19], [-3.91, 0.0, 19.19], [-3.91, 1.44, 21.15], [-1.96, 2.78, 21.15], [-1.96, 4.12, 23.1], [-3.91, 0.0, 23.1], [-3.84, 1.4, 25.07], [-1.92, 2.73, 25.04], [-1.87, 3.96, 27.03], [-3.76, 5.48, 27.02], [-3.82, 1.22, 29.04], [-1.93, 2.75, 29.14], [-17.61, 4.55, 7.91], [-19.56, 0.17, 7.18], [-19.55, 1.43, 9.3], [-17.6, 2.78, 9.45], [-17.6, 4.15, 11.4], [-19.56, 0.04, 11.34], [0.0, 1.44, 13.32], [-17.61, 2.78, 13.32], [-17.61, 4.12, 15.28], [0.0, 0.0, 15.28], [0.0, 1.44, 17.24], [-17.61, 2.78, 17.24], [-17.61, 4.12, 19.19], [0.0, 0.0, 19.19], [0.0, 1.44, 21.15], [-17.61, 2.78, 21.15], [-17.61, 4.12, 23.1], [0.0, 0.0, 23.1], [-19.54, 1.37, 25.11], [-17.63, 2.76, 25.06], [-17.55, 4.05, 27.06], [-0.01, 5.48, 27.08], [-19.33, 1.35, 29.05], [-17.59, 2.76, 29.01], [-11.26, 3.18, 48.82], [-13.41, 1.37, 48.24], [-15.91, 2.86, 48.39], [-8.67, 1.47, 48.37], [-11.65, 1.21, 48.54], [-14.1, 3.03, 48.48], [-6.92, 1.31, 48.78], [-9.31, 3.13, 48.49], [-6.37, 0.28, 47.12], [-8.7, 3.98, 46.98], [-11.09, 0.3, 47.01], [-13.59, 4.03, 46.98], [-6.8, 3.84, 46.98], [-9.15, 0.3, 46.96], [-11.73, 4.13, 47.09], [-14.07, 0.29, 46.92], [-11.21, 3.1, 45.41], [-13.53, 1.18, 45.31], [-16.0, 3.03, 45.35], [-8.7, 1.24, 45.33], [-11.63, 1.08, 45.35], [-14.05, 3.05, 45.35], [-6.84, 1.3, 45.42], [-9.15, 3.09, 45.33], [-6.31, 0.3, 43.74], [-8.62, 3.95, 43.74], [-11.1, 0.25, 43.74], [-13.6, 4.01, 43.74], [-6.72, 3.85, 43.74], [-9.16, 0.26, 43.74], [-11.75, 4.1, 43.74], [-14.02, 0.31, 43.74], [-11.2, 3.08, 42.11], [-13.51, 1.17, 42.11], [-15.99, 3.03, 42.11], [-8.71, 1.22, 42.11], [-11.61, 1.07, 42.11], [-14.05, 3.04, 42.11], [-6.86, 1.32, 42.11], [-9.13, 3.09, 42.11], [-6.31, 0.3, 40.48], [-8.62, 3.95, 40.48], [-11.1, 0.25, 40.48], [-13.6, 4.01, 40.48], [-6.72, 3.85, 40.48], [-9.16, 0.26, 40.48], [-11.75, 4.1, 40.48], [-14.02, 0.31, 40.48], [-11.2, 3.08, 38.85], [-13.51, 1.17, 38.85], [-15.99, 3.03, 38.85], [-8.71, 1.22, 38.85], [-11.61, 1.07, 38.85], [-14.05, 3.04, 38.85], [-6.86, 1.32, 38.85], [-9.13, 3.09, 38.85], [-6.31, 0.3, 37.23], [-8.62, 3.95, 37.22], [-11.1, 0.25, 37.23], [-13.6, 4.01, 37.23], [-6.72, 3.85, 37.23], [-9.16, 0.26, 37.22], [-11.75, 4.1, 37.23], [-14.02, 0.31, 37.22], [-11.24, 3.07, 35.61], [-13.56, 1.18, 35.59], [-16.0, 3.03, 35.6], [-8.69, 1.25, 35.66], [-11.66, 1.08, 35.63], [-14.05, 3.06, 35.6], [-6.83, 1.33, 35.61], [-9.17, 3.08, 35.65], [-6.33, 0.3, 33.98], [-8.64, 4.0, 34.11], [-11.07, 0.29, 34.05], [-13.59, 4.06, 34.02], [-6.76, 3.89, 34.16], [-9.13, 0.3, 34.05], [-11.73, 4.14, 33.99], [-14.07, 0.34, 33.94], [-11.18, 3.15, 32.37], [-13.47, 1.24, 32.39], [-15.94, 3.22, 32.4], [-8.69, 1.32, 32.49], [-11.56, 1.13, 32.44], [-13.99, 3.1, 32.39], [-6.82, 1.44, 32.38], [-9.1, 3.16, 32.47], [-6.54, 0.59, 30.64], [-8.45, 4.14, 31.02], [-10.86, 0.33, 30.89], [-13.6, 4.14, 30.85], [-6.58, 4.22, 31.15], [-9.0, 0.35, 30.91], [-11.68, 4.23, 30.68], [-13.95, 0.39, 30.75], [-1.48, 3.18, 48.82], [-3.63, 1.37, 48.24], [-6.13, 2.86, 48.39], [-18.45, 1.47, 48.37], [-1.87, 1.21, 48.54], [-4.32, 3.03, 48.48], [-16.7, 1.31, 48.78], [-19.09, 3.13, 48.49], [-16.15, 0.28, 47.12], [-18.48, 3.98, 46.98], [-1.31, 0.3, 47.01], [-3.8, 4.03, 46.98], [-16.58, 3.84, 46.98], [-18.93, 0.3, 46.96], [-1.95, 4.13, 47.09], [-4.29, 0.29, 46.92], [-1.43, 3.1, 45.41], [-3.74, 1.18, 45.31], [-6.22, 3.03, 45.35], [-18.48, 1.24, 45.33], [-1.85, 1.08, 45.35], [-4.27, 3.05, 45.35], [-16.62, 1.3, 45.42], [-18.93, 3.09, 45.33], [-16.09, 0.3, 43.74], [-18.4, 3.95, 43.74], [-1.32, 0.25, 43.74], [-3.82, 4.01, 43.74], [-16.5, 3.85, 43.74], [-18.94, 0.26, 43.74], [-1.97, 4.1, 43.74], [-4.24, 0.31, 43.74], [-1.41, 3.08, 42.11], [-3.73, 1.17, 42.11], [-6.21, 3.03, 42.11], [-18.49, 1.22, 42.11], [-1.83, 1.07, 42.11], [-4.27, 3.04, 42.11], [-16.64, 1.32, 42.11], [-18.91, 3.09, 42.11], [-16.09, 0.3, 40.48], [-18.4, 3.95, 40.48], [-1.32, 0.25, 40.48], [-3.82, 4.01, 40.48], [-16.5, 3.85, 40.48], [-18.94, 0.26, 40.48], [-1.97, 4.1, 40.48], [-4.24, 0.31, 40.48], [-1.41, 3.08, 38.85], [-3.73, 1.17, 38.85], [-6.21, 3.03, 38.85], [-18.49, 1.22, 38.85], [-1.83, 1.07, 38.85], [-4.27, 3.04, 38.85], [-16.64, 1.32, 38.85], [-18.91, 3.09, 38.85], [-16.09, 0.3, 37.23], [-18.4, 3.95, 37.22], [-1.32, 0.25, 37.23], [-3.82, 4.01, 37.23], [-16.5, 3.85, 37.23], [-18.94, 0.26, 37.22], [-1.97, 4.1, 37.23], [-4.24, 0.31, 37.22], [-1.43, 3.07, 35.58], [-3.73, 1.16, 35.61], [-6.17, 3.03, 35.67], [-18.46, 1.22, 35.57], [-1.84, 1.05, 35.56], [-4.23, 3.04, 35.6], [-16.6, 1.28, 35.51], [-18.93, 3.08, 35.59], [-16.17, 0.34, 33.73], [-18.44, 3.96, 33.96], [-1.31, 0.24, 33.94], [-3.79, 4.02, 34.0], [-16.54, 3.89, 34.05], [-18.93, 0.3, 33.88], [-1.94, 4.05, 33.86], [-4.27, 0.29, 33.98], [-1.57, 3.01, 32.18], [-3.87, 1.18, 32.37], [-6.23, 3.12, 32.59], [-18.5, 1.31, 32.24], [-1.99, 0.99, 32.3], [-4.31, 3.06, 32.4], [-16.66, 1.57, 32.09], [-19.05, 3.14, 32.29], [-16.01, 0.69, 30.34], [-18.2, 4.11, 30.87], [-1.47, 0.01, 30.85], [-4.56, 4.09, 30.8], [-16.45, 4.52, 31.23], [-19.2, 0.23, 30.72], [-2.29, 3.95, 30.33], [-4.38, 0.39, 30.71]], "relaxed_positions_A": [[-13.69, 4.55, 7.91], [-15.65, 0.17, 7.18], [-15.64, 1.43, 9.3], [-13.69, 2.78, 9.45], [-13.69, 4.15, 11.4], [-15.65, 0.04, 11.34], [-15.65, 1.44, 13.32], [-13.69, 2.78, 13.32], [-13.69, 4.12, 15.28], [-15.65, 0.0, 15.28], [-15.65, 1.44, 17.24], [-13.69, 2.78, 17.24], [-13.69, 4.12, 19.19], [-15.65, 0.0, 19.19], [-15.65, 1.44, 21.15], [-13.69, 2.78, 21.15], [-13.69, 4.12, 23.1], [-15.65, 0.0, 23.1], [-15.73, 1.34, 25.16], [-13.78, 2.72, 24.97], [-13.89, 4.14, 26.79], [-15.72, 0.08, 27.25], [-12.94, 0.88, 29.2], [-13.84, 2.96, 28.78], [-9.78, 4.55, 7.91], [-11.74, 0.17, 7.18], [-11.73, 1.43, 9.3], [-9.78, 2.78, 9.45], [-9.78, 4.15, 11.4], [-11.73, 0.04, 11.34], [-11.74, 1.44, 13.32], [-9.78, 2.78, 13.32], [-9.78, 4.12, 15.28], [-11.74, 0.0, 15.28], [-11.74, 1.44, 17.24], [-9.78, 2.78, 17.24], [-9.78, 4.12, 19.19], [-11.74, 0.0, 19.19], [-11.74, 1.44, 21.15], [-9.78, 2.78, 21.15], [-9.78, 4.12, 23.1], [-11.74, 0.0, 23.1], [-11.79, 1.48, 25.09], [-9.8, 2.84, 25.09], [-9.83, 4.38, 26.92], [-11.94, 0.03, 27.05], [-11.45, 2.78, 29.47], [-9.29, 3.28, 28.9], [-5.87, 4.55, 7.91], [-7.82, 0.17, 7.18], [-7.82, 1.43, 9.3], [-5.86, 2.78, 9.45], [-5.86, 4.15, 11.4], [-7.82, 0.04, 11.34], [-7.82, 1.44, 13.32], [-5.87, 2.78, 13.32], [-5.87, 4.12, 15.28], [-7.82, 0.0, 15.28], [-7.82, 1.44, 17.24], [-5.87, 2.78, 17.24], [-5.87, 4.12, 19.19], [-7.82, 0.0, 19.19], [-7.82, 1.44, 21.15], [-5.87, 2.78, 21.15], [-5.87, 4.12, 23.1], [-7.82, 0.0, 23.1], [-7.81, 1.54, 24.97], [-5.8, 2.76, 25.0], [-5.71, 4.12, 26.89], [-7.7, 0.02, 26.87], [-7.69, 1.85, 28.34], [-5.55, 2.8, 28.84], [-1.96, 4.55, 7.91], [-3.91, 0.17, 7.18], [-3.91, 1.43, 9.3], [-1.95, 2.78, 9.45], [-1.95, 4.15, 11.4], [-3.91, 0.04, 11.34], [-3.91, 1.44, 13.32], [-1.96, 2.78, 13.32], [-1.96, 4.12, 15.28], [-3.91, 0.0, 15.28], [-3.91, 1.44, 17.24], [-1.96, 2.78, 17.24], [-1.96, 4.12, 19.19], [-3.91, 0.0, 19.19], [-3.91, 1.44, 21.15], [-1.96, 2.78, 21.15], [-1.96, 4.12, 23.1], [-3.91, 0.0, 23.1], [-3.84, 1.4, 25.07], [-1.92, 2.72, 25.04], [-1.86, 3.95, 27.03], [-3.75, 5.47, 27.03], [-3.84, 1.24, 29.04], [-1.95, 2.74, 29.16], [-17.61, 4.55, 7.91], [-19.56, 0.17, 7.18], [-19.55, 1.43, 9.3], [-17.6, 2.78, 9.45], [-17.6, 4.15, 11.4], [-19.56, 0.04, 11.34], [0.0, 1.44, 13.32], [-17.61, 2.78, 13.32], [-17.61, 4.12, 15.28], [0.0, 0.0, 15.28], [0.0, 1.44, 17.24], [-17.61, 2.78, 17.24], [-17.61, 4.12, 19.19], [0.0, 0.0, 19.19], [0.0, 1.44, 21.15], [-17.61, 2.78, 21.15], [-17.61, 4.12, 23.1], [0.0, 0.0, 23.1], [-19.53, 1.37, 25.1], [-17.63, 2.77, 25.06], [-17.54, 4.05, 27.07], [0.0, 5.48, 27.09], [-19.31, 1.35, 29.05], [-17.58, 2.76, 29.03], [-11.25, 3.16, 48.83], [-13.4, 1.35, 48.25], [-15.9, 2.85, 48.4], [-8.66, 1.46, 48.38], [-11.64, 1.19, 48.55], [-14.09, 3.01, 48.49], [-6.91, 1.3, 48.79], [-9.3, 3.12, 48.5], [-6.36, 0.26, 47.13], [-8.69, 3.96, 46.99], [-11.08, 0.29, 47.02], [-13.58, 4.02, 46.99], [-6.79, 3.82, 46.99], [-9.14, 0.28, 46.97], [-11.72, 4.11, 47.1], [-14.06, 0.28, 46.93], [-11.2, 3.08, 45.42], [-13.52, 1.16, 45.32], [-15.99, 3.02, 45.36], [-8.69, 1.23, 45.34], [-11.62, 1.06, 45.36], [-14.04, 3.04, 45.36], [-6.83, 1.28, 45.43], [-9.14, 3.08, 45.34], [-6.3, 0.28, 43.75], [-8.61, 3.93, 43.75], [-11.09, 0.24, 43.75], [-13.59, 3.99, 43.75], [-6.71, 3.84, 43.75], [-9.15, 0.24, 43.75], [-11.74, 4.08, 43.75], [-14.01, 0.29, 43.75], [-11.19, 3.06, 42.12], [-13.5, 1.15, 42.12], [-15.98, 3.02, 42.12], [-8.7, 1.21, 42.12], [-11.6, 1.06, 42.12], [-14.04, 3.02, 42.12], [-6.85, 1.3, 42.12], [-9.12, 3.07, 42.12], [-6.3, 0.28, 40.49], [-8.61, 3.93, 40.49], [-11.09, 0.24, 40.49], [-13.59, 3.99, 40.49], [-6.71, 3.84, 40.49], [-9.15, 0.24, 40.49], [-11.74, 4.08, 40.49], [-14.01, 0.29, 40.49], [-11.19, 3.06, 38.86], [-13.5, 1.15, 38.86], [-15.98, 3.02, 38.86], [-8.7, 1.21, 38.86], [-11.6, 1.06, 38.86], [-14.04, 3.02, 38.86], [-6.85, 1.3, 38.86], [-9.12, 3.07, 38.86], [-6.3, 0.28, 37.24], [-8.61, 3.93, 37.24], [-11.09, 0.24, 37.24], [-13.59, 3.99, 37.24], [-6.71, 3.84, 37.24], [-9.15, 0.24, 37.24], [-11.74, 4.08, 37.24], [-14.01, 0.29, 37.24], [-11.24, 3.05, 35.61], [-13.56, 1.16, 35.6], [-15.98, 3.01, 35.61], [-8.68, 1.24, 35.67], [-11.65, 1.05, 35.64], [-14.03, 3.04, 35.61], [-6.82, 1.31, 35.62], [-9.17, 3.06, 35.67], [-6.36, 0.29, 33.96], [-8.64, 3.98, 34.11], [-11.05, 0.28, 34.05], [-13.58, 4.06, 34.02], [-6.76, 3.87, 34.17], [-9.11, 0.3, 34.06], [-11.72, 4.14, 34.0], [-14.08, 0.33, 33.95], [-11.19, 3.15, 32.35], [-13.46, 1.23, 32.4], [-15.93, 3.23, 32.41], [-8.68, 1.33, 32.48], [-11.56, 1.13, 32.47], [-13.98, 3.1, 32.4], [-6.81, 1.46, 32.38], [-9.12, 3.16, 32.48], [-6.55, 0.59, 30.64], [-8.46, 4.15, 31.03], [-10.87, 0.38, 30.87], [-13.59, 4.14, 30.86], [-6.59, 4.25, 31.18], [-9.0, 0.36, 30.92], [-11.67, 4.26, 30.7], [-13.96, 0.38, 30.77], [-1.47, 3.16, 48.83], [-3.62, 1.35, 48.25], [-6.12, 2.85, 48.4], [-18.44, 1.46, 48.38], [-1.86, 1.19, 48.55], [-4.31, 3.01, 48.49], [-16.69, 1.3, 48.79], [-19.08, 3.12, 48.5], [-16.14, 0.26, 47.13], [-18.47, 3.96, 46.99], [-1.3, 0.29, 47.02], [-3.8, 4.02, 46.99], [-16.57, 3.82, 46.99], [-18.92, 0.28, 46.97], [-1.94, 4.11, 47.1], [-4.28, 0.28, 46.93], [-1.42, 3.08, 45.42], [-3.74, 1.16, 45.32], [-6.21, 3.02, 45.36], [-18.47, 1.23, 45.34], [-1.84, 1.06, 45.36], [-4.26, 3.04, 45.36], [-16.61, 1.28, 45.43], [-18.92, 3.08, 45.34], [-16.08, 0.28, 43.75], [-18.39, 3.93, 43.75], [-1.31, 0.24, 43.75], [-3.81, 3.99, 43.75], [-16.49, 3.84, 43.75], [-18.93, 0.24, 43.75], [-1.96, 4.08, 43.75], [-4.23, 0.29, 43.75], [-1.41, 3.06, 42.12], [-3.72, 1.15, 42.12], [-6.2, 3.02, 42.12], [-18.48, 1.21, 42.12], [-1.82, 1.06, 42.12], [-4.26, 3.02, 42.12], [-16.63, 1.3, 42.12], [-18.9, 3.07, 42.12], [-16.08, 0.28, 40.49], [-18.39, 3.93, 40.49], [-1.31, 0.24, 40.49], [-3.81, 3.99, 40.49], [-16.49, 3.84, 40.49], [-18.93, 0.24, 40.49], [-1.96, 4.08, 40.49], [-4.23, 0.29, 40.49], [-1.41, 3.06, 38.86], [-3.72, 1.15, 38.86], [-6.2, 3.02, 38.86], [-18.48, 1.21, 38.86], [-1.82, 1.06, 38.86], [-4.26, 3.02, 38.86], [-16.63, 1.3, 38.86], [-18.9, 3.07, 38.86], [-16.08, 0.28, 37.24], [-18.39, 3.93, 37.24], [-1.31, 0.24, 37.24], [-3.81, 3.99, 37.24], [-16.49, 3.84, 37.24], [-18.93, 0.24, 37.24], [-1.96, 4.08, 37.24], [-4.23, 0.29, 37.24], [-1.43, 3.06, 35.57], [-3.73, 1.14, 35.6], [-6.16, 3.02, 35.67], [-18.44, 1.21, 35.57], [-1.84, 1.03, 35.57], [-4.22, 3.03, 35.61], [-16.58, 1.26, 35.52], [-18.93, 3.07, 35.6], [-16.17, 0.32, 33.7], [-18.42, 3.94, 33.96], [-1.29, 0.23, 33.94], [-3.79, 4.02, 34.0], [-16.54, 3.87, 34.07], [-18.91, 0.29, 33.89], [-1.93, 4.05, 33.87], [-4.29, 0.29, 33.99], [-1.57, 3.03, 32.16], [-3.87, 1.19, 32.38], [-6.22, 3.14, 32.59], [-18.5, 1.32, 32.23], [-1.99, 1.0, 32.33], [-4.29, 3.07, 32.41], [-16.65, 1.59, 32.1], [-19.07, 3.13, 32.31], [-16.0, 0.69, 30.35], [-18.21, 4.12, 30.89], [-1.5, 0.08, 30.81], [-4.49, 4.09, 30.78], [-16.48, 4.56, 31.29], [-19.22, 0.23, 30.73], [-2.34, 3.99, 30.33], [-4.38, 0.4, 30.72]], "largest_force_eV_per_A": 0.055}, "notes_on_the_results": {"warnings": ["The joined cell has rearranged, moving an atom of Ga in Ga₂AsP by 2.8 Å, and another search could end elsewhere."]}, "run_times": ["structure search with the learned potential PET-MAD and D3 (312 atoms): 795 s on 16 vCPUs (Intel Xeon).", "r²SCAN+rVV10 potentials and edges of a bulk crystal in our DFT code, 2 runs (4 to 8 atoms): 4 to 7 s each on 16 vCPUs (AMD EPYC, Intel Xeon).", "HSE06 band edges of a bulk crystal in our DFT code, 2 runs (4 to 8 atoms): 6 to 8 s each on 16 vCPUs (AMD EPYC).", "r²SCAN+rVV10 relaxation of a slab in our DFT code, 2 runs (312 atoms): 1,067 to 2,430 s each on 60 vCPUs (Intel Xeon).", "r²SCAN+rVV10 single point of a slab in our DFT code, 2 runs (312 atoms): 393 to 614 s each on 60 vCPUs (Intel Xeon).", "r²SCAN+rVV10 relaxation of a slab in our DFT code, 3 runs (120 to 192 atoms): 165 to 289 s each on 16 vCPUs (AMD EPYC).", "r²SCAN+rVV10 single point of a slab in our DFT code, 3 runs (120 to 192 atoms): 92 to 198 s each on 16 vCPUs (AMD EPYC)."]}